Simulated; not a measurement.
{"material": "Pbam Pb₃O₄(110) on P6₃/mmc MoSe₂(0001)", "family": "junctions of semiconductors and insulators", "design": {"substrate": "MoSe2", "film": "Pb3O4", "fit": 1}, "method": "One abrupt interface between two stoichiometric slabs in vacuum, at 0 K, with the film strained to the substrate. Each crystal was relaxed beforehand in r²SCAN+rVV10 in VASP. The learned potential PET-MAD ranked its faces and endings, and with D3 chose the arrangement, and but for a ferromagnet set the film's thinning and inner displacements and each slab's far face, which DFT holds as they are. r²SCAN+rVV10 in our DFT code (PAW, 480 eV, dipole correction) relaxed up to 6 Å on each side of the interface, and the same atoms of each slab alone, for up to three pairs of endings. The values are those of the pair with the highest work of separation less what its two cuts cost in the potential. Band edges are those of the unstrained bulk crystals in HSE06, plus any spin–orbit shift from r²SCAN in VASP, lined up by the atoms' potentials in each slab's middle, and followed to the interface along any field there.", "check_against_measurements": {"summary": "The valence offsets were compared with published measurements on 103 pairs, whatever face was measured, and the conduction offsets on 40, many of them derived from measured gaps. They were 0.91 and 0.93 eV off (root mean square). Half of the valence offsets were within 0.38 eV, but 19 missed by over 1 eV, and the worst by 3.9 eV. Sorted afterwards, those with a face that is said to be made neutral by a partly filled plane, or with a warning of a field, did no better than predicting no change, and those with a gap of over 6 eV were about 1.2 eV off. The work and the dipole are unchecked. About a fifth of the library was added after this comparison: most of its magnets, ordered alloys and semimetals, every crystal of over 24 atoms, and those with Pr, Nd or a noble gas.", "properties": {"valence offset": {"bar": "missed, with a mean error in a change of 0.92 eV, against a bar of 0.35 and 1.76 for predicting no change", "least_change_taken_as_resolved": "0.95 eV"}, "conduction offset": {"bar": "missed, with a mean error in a change of 0.70 eV, against a bar of 0.35 and 1.42 for predicting no change", "least_change_taken_as_resolved": "0.95 eV"}}}, "warnings": ["Nothing tests whether the two crystals would react, or whether this interface could be grown. Other faces, endings or oxygen contents can give very different values."], "caution": "Some of these results are doubtful; see the notes after them.", "substrate": {"formula": "MoSe2", "space_group": "P6_3/mmc", "lattice_lengths_A": [3.31, 3.31, 13.126], "face": "(0001)", "cells_in_the_ending": 1, "outer_planes_before_relaxing": "Se, Mo at 1.7 Å", "hse06_gap_eV": 1.4, "spin_orbit_coupling_included": true, "bare_ionisation_energy_eV": 5.4, "bare_electron_affinity_eV": 4.0}, "film": {"formula": "Pb3O4", "space_group": "Pbam", "lattice_lengths_A": [6.808, 9.883, 3.439], "face": "(110)", "cells_in_the_ending": 1, "outer_planes_before_relaxing": "Pb₂O, O at 0.5 Å, O₂ at 1.6 Å, Pb₂O at 2.0 Å", "hse06_gap_eV": 1.74, "spin_orbit_coupling_included": true, "bare_ionisation_energy_eV": 5.49, "bare_electron_affinity_eV": 3.75}, "fit": "1 cell of Pb₃O₄(110) on 4 of MoSe₂(0001), with [001] along [11-20], in 38.0 Å² and 104 atoms; the film is strained by −3.8% and −4.5% in the plane and +3.7% along its normal", "values": {"valence_offset_eV": -0.17, "conduction_offset_eV": 0.17, "work_of_separation_J_per_m2": 0.34, "shortest_distance_across_A": 3.46, "interface_dipole_eV": -0.07, "alignment": "straddling (type I), with the lower conduction edge in MoSe₂ and the higher valence edge in MoSe₂"}, "standard_errors": {}, "definitions": {"valence_offset_eV": "The film's valence edge less the substrate's.", "conduction_offset_eV": "The film's conduction edge less the substrate's.", "work_of_separation_J_per_m2": "The energy to part the interface into two relaxed slabs, with the film still strained.", "shortest_distance_across_A": "The shortest distance between an atom of the substrate and one of the film.", "interface_dipole_eV": "How far joining raises the film's levels against the substrate's, from where a common vacuum level puts them."}, "search": ["the learned potential PET-MAD, with D3's dispersion, relaxed 32 placings, and has a work of separation of 0.36 J/m² for this one", "MoSe₂ ends, before relaxing and in one cell of its face, in Se, Mo at 1.7 Å", "Pb₃O₄ ends, before relaxing and in one cell of its face, in Pb₂O, O at 0.5 Å, O₂ at 1.6 Å, Pb₂O at 2.0 Å"], "other_endings": [], "bonding": "shortest distance across 3.46 Å (O–Se, the film's atom first); contacts within 1.17 times their covalent radii and 0.7 Å of both atoms' shortest: none", "structure": {"cell_A": [[3.31, 0.0, 0.0], [0.0, 11.466, 0.0], [0.0, 0.0, 60.48]], "symbols": "Se Mo Se Se Mo Se Se Mo Se Se Mo Se Se Mo Se Se Mo Se Se Mo Se Se Mo Se Se Mo Se Se Mo Se Se Mo Se Se Mo Se Se Mo Se Se Mo Se Se Mo Se Se Mo Se O Pb Pb O O O Pb Pb O O O Pb Pb O O Pb Pb O O O Pb Pb O O O Pb Pb O O Pb Pb O O O Pb Pb O O O Pb Pb O O Pb Pb O O O Pb Pb O O O Pb Pb O", "substrate_atoms": 48, "positions_from_the_learned_potential_A": [[1.66, 0.96, 6.55], [0.0, 1.91, 8.2], [1.66, 0.95, 9.85], [3.31, 1.91, 13.14], [1.66, 0.96, 14.8], [3.31, 1.91, 16.46], [1.66, 0.96, 19.7], [3.31, 1.91, 21.36], [1.66, 0.96, 23.02], [3.31, 0.04, 26.23], [1.65, 10.55, 27.88], [3.31, 0.03, 29.54], [0.0, 3.82, 6.55], [1.66, 4.78, 8.2], [0.0, 3.82, 9.85], [1.66, 4.78, 13.14], [3.31, 3.82, 14.8], [1.66, 4.78, 16.46], [3.31, 3.82, 19.7], [1.66, 4.78, 21.36], [3.31, 3.82, 23.02], [1.65, 2.9, 26.24], [3.31, 1.94, 27.89], [1.65, 2.9, 29.54], [1.66, 6.69, 6.55], [0.0, 7.64, 8.2], [1.66, 6.69, 9.85], [3.31, 7.64, 13.14], [1.66, 6.69, 14.8], [3.31, 7.64, 16.46], [1.66, 6.69, 19.7], [3.31, 7.64, 21.36], [1.66, 6.69, 23.02], [3.31, 5.76, 26.23], [1.65, 4.81, 27.88], [3.31, 5.76, 29.53], [0.0, 9.55, 6.55], [1.66, 10.51, 8.2], [0.0, 9.55, 9.85], [1.66, 10.51, 13.14], [3.31, 9.56, 14.8], [1.66, 10.51, 16.46], [3.31, 9.56, 19.7], [1.66, 10.51, 21.36], [3.31, 9.56, 23.02], [1.65, 8.63, 26.23], [3.31, 7.67, 27.88], [1.65, 8.64, 29.53], [1.64, 9.25, 53.93], [3.29, 2.07, 53.81], [3.3, 7.73, 53.73], [3.29, 4.43, 53.39], [3.3, 0.17, 52.42], [1.64, 2.38, 52.29], [1.64, 10.27, 52.06], [1.64, 4.53, 51.99], [1.64, 6.66, 51.73], [3.3, 8.91, 51.63], [3.29, 4.6, 50.51], [3.3, 1.31, 50.21], [3.3, 7.02, 50.13], [1.64, 11.18, 50.08], [1.64, 5.69, 48.17], [3.29, 9.9, 48.06], [3.29, 4.11, 47.99], [3.29, 0.83, 47.67], [3.29, 7.96, 46.59], [1.63, 10.24, 46.47], [1.64, 6.62, 46.2], [1.63, 0.88, 46.19], [1.64, 2.99, 45.93], [3.29, 5.27, 45.8], [3.29, 0.93, 44.72], [3.29, 9.13, 44.4], [3.29, 3.34, 44.33], [1.64, 7.54, 44.22], [1.64, 2.0, 42.36], [3.29, 6.21, 42.24], [3.29, 0.42, 42.18], [3.29, 8.61, 41.85], [3.29, 4.27, 40.78], [1.63, 6.55, 40.65], [1.64, 2.93, 40.38], [1.63, 8.66, 40.38], [1.64, 10.77, 40.11], [3.29, 1.58, 39.99], [3.29, 8.71, 38.91], [3.29, 5.44, 38.59], [3.29, 11.12, 38.52], [1.64, 3.85, 38.41], [1.64, 9.84, 36.5], [3.3, 2.53, 36.45], [3.3, 8.25, 36.38], [3.3, 4.94, 36.07], [3.29, 0.64, 34.95], [1.64, 2.88, 34.85], [1.64, 10.75, 34.51], [1.64, 5.01, 34.59], [1.64, 7.17, 34.32], [3.29, 9.39, 34.15], [3.3, 5.1, 33.18], [3.3, 1.84, 32.86], [3.3, 7.48, 32.79], [1.64, 0.3, 32.63]], "relaxed_positions_A": [[1.66, 0.96, 6.55], [0.0, 1.91, 8.2], [1.66, 0.95, 9.85], [3.31, 1.91, 13.14], [1.66, 0.96, 14.8], [3.31, 1.91, 16.46], [1.66, 0.96, 19.7], [3.31, 1.91, 21.36], [1.66, 0.96, 23.02], [3.31, 0.03, 26.27], [1.65, 10.55, 27.92], [3.31, 0.02, 29.59], [0.0, 3.82, 6.55], [1.66, 4.78, 8.2], [0.0, 3.82, 9.85], [1.66, 4.78, 13.14], [3.31, 3.82, 14.8], [1.66, 4.78, 16.46], [3.31, 3.82, 19.7], [1.66, 4.78, 21.36], [3.31, 3.82, 23.02], [1.65, 2.89, 26.27], [3.31, 1.93, 27.93], [1.65, 2.9, 29.58], [1.66, 6.69, 6.55], [0.0, 7.64, 8.2], [1.66, 6.69, 9.85], [3.31, 7.64, 13.14], [1.66, 6.69, 14.8], [3.31, 7.64, 16.46], [1.66, 6.69, 19.7], [3.31, 7.64, 21.36], [1.66, 6.69, 23.02], [3.31, 5.76, 26.27], [1.65, 4.81, 27.92], [3.31, 5.75, 29.58], [0.0, 9.55, 6.55], [1.66, 10.51, 8.2], [0.0, 9.55, 9.85], [1.66, 10.51, 13.14], [3.31, 9.56, 14.8], [1.66, 10.51, 16.46], [3.31, 9.56, 19.7], [1.66, 10.51, 21.36], [3.31, 9.56, 23.02], [1.65, 8.63, 26.28], [3.31, 7.67, 27.93], [1.65, 8.64, 29.58], [1.65, 9.26, 53.93], [3.3, 2.08, 53.81], [3.3, 7.74, 53.73], [3.3, 4.43, 53.39], [3.3, 0.18, 52.42], [1.64, 2.38, 52.29], [1.65, 10.28, 52.06], [1.64, 4.54, 51.99], [1.64, 6.66, 51.73], [3.3, 8.92, 51.62], [3.3, 4.6, 50.51], [3.3, 1.31, 50.2], [3.3, 7.02, 50.13], [1.65, 11.19, 50.07], [1.64, 5.7, 48.17], [3.29, 9.91, 48.06], [3.3, 4.12, 47.99], [3.29, 0.84, 47.66], [3.3, 7.97, 46.59], [1.64, 10.25, 46.46], [1.64, 6.62, 46.19], [1.64, 0.89, 46.19], [1.64, 3.0, 45.92], [3.3, 5.28, 45.8], [3.29, 0.94, 44.72], [3.3, 9.14, 44.4], [3.3, 3.35, 44.33], [1.64, 7.55, 44.22], [1.64, 2.01, 42.35], [3.29, 6.22, 42.24], [3.3, 0.43, 42.18], [3.29, 8.61, 41.85], [3.3, 4.28, 40.77], [1.64, 6.56, 40.65], [1.64, 2.93, 40.38], [1.64, 8.67, 40.37], [1.64, 10.77, 40.11], [3.3, 1.59, 39.98], [3.29, 8.72, 38.9], [3.3, 5.45, 38.58], [3.3, 11.12, 38.51], [1.64, 3.86, 38.4], [1.64, 9.83, 36.48], [3.3, 2.55, 36.45], [3.3, 8.24, 36.34], [3.3, 4.95, 36.06], [3.3, 0.64, 34.93], [1.64, 2.88, 34.84], [1.64, 10.74, 34.5], [1.64, 5.01, 34.57], [1.64, 7.16, 34.29], [3.3, 9.37, 34.14], [3.3, 5.1, 33.17], [3.3, 1.82, 32.86], [3.3, 7.46, 32.76], [1.64, 0.29, 32.62]], "largest_force_eV_per_A": 0.026}, "notes_on_the_results": {"warnings": ["The interface has rearranged, moving an atom of Se in MoSe₂ by 1.9 Å. The work includes that, and another search could end elsewhere."]}, "run_times": ["structure search with the learned potential PET-MAD and D3 (104 atoms): 153 s on 16 vCPUs (AMD EPYC).", "r²SCAN+rVV10 potentials and edges of a bulk crystal in our DFT code, 2 runs (6 to 14 atoms): 5 to 8 s each on 16 vCPUs (AMD EPYC).", "HSE06 band edges of a bulk crystal in our DFT code, 2 runs (6 to 14 atoms): 9 to 11 s each on 16 vCPUs (AMD EPYC, Intel Xeon).", "r²SCAN+rVV10 relaxation of a slab in our DFT code, 3 runs (48 to 104 atoms): 61 to 196 s each on 16 vCPUs (AMD EPYC, Intel Xeon).", "r²SCAN+rVV10 single point of a slab in our DFT code, 3 runs (48 to 104 atoms): 25 to 213 s each on 16 vCPUs (AMD EPYC)."]}